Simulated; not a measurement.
{"property": "nucleation of a metal on a surface: a small cluster, flat against heaped", "metal": "Mg", "atoms": 3, "substrate": "TiN(111), with a full layer of NH in the places of the next N", "series": ["Mg clusters on TiN(111), with a full layer of NH in the places of the next N, by the number of atoms", "Clusters of 3 atoms on TiN(111), with a full layer of NH in the places of the next N, by the metal", "Clusters of 3 Mg atoms, by the substrate"], "slab": "The slab was cut from the bulk crystal, with 7 atomic layers, of which 4 are Ti. The lowest 3 are held at the bulk's places. A held layer of O covers its back. Its cell has 120 atoms. The full, ordered layer is an idealised ending.", "method": "Plane-wave PAW DFT, with a dipole correction, a 3×3 k-mesh and 0.15 eV of Gaussian smearing, from which the energies are extrapolated to none. r²SCAN+rVV10 (cutoff 570 eV) chose the structures. RPBE (510 eV) and PBEsol (510 eV) relaxed those again wherever they give a value, with no wider search. All are on r²SCAN+rVV10's lattice. In the DFT code each final energy had a search for lower electronic states with collinear spins, which doesn't try every magnetic order. There is no spin–orbit, zero-point or thermal term, and no vibrations were calculated. The free atom is in each method's lowest state, which needn't be the real atom's.", "search": "The learned potentials PET-MAD-S v1.6.0 and PET-OMat-S v1.0.0 (with D3) and a third one relaxed 434 random, grown and altered starts, some of them as deep as the lone adatom, and any that split or came within 4.3 Å of its periodic image was dropped. r²SCAN+rVV10 at 450 eV on a 2×2 k-mesh shifted off Γ began to relax 24 of their low structures, and went on with 6, of which 2 had the full settings. A potential also chose some of the relaxations' steps, but every structure here ends on DFT's own forces (at most 0.06 eV/Å, or 0.08 in the other relaxed methods).", "definitions": "A cluster is heaped if an atom sits on top of others, or stands over 1.2 Å above one and clearly further from the slab, so an upright one counts. Any other is called flat, and can be tilted, puckered or even three-dimensional. Either may be a saddle. One under which a bond of the slab has parted counts apart, as reacted. Reactions, alloying and defects weren't searched for. But for their difference, the energies are of the lower of flat and heaped, and a positive binding is a gain.", "known_errors": "This method missed our own marks against measurements. In r²SCAN+rVV10, dimers' binding on metals had a median error of 47% (0.09 eV; always guessing the measured median gives 34%), too strong in 6 of 14, with the right sign in 10 of 11 changes over 0.1 eV. Lone atoms' binding, nearly all on metals, had a median error of 26% (0.53 eV; always guessing the measured median gives 15%), too strong in 21 of 26, with the right sign in 48 of 62 changes over 0.1 eV. Whether the flat cluster of six is the lower gave the observed wetting in 50 of 59 pairs, and wrongly said 'wets' in 9 and 'does not wet' in 0, while guessing that metals alone are wetted gets 50. No nitride, silica or passivated face was among these. A search of twice the effort from another seed, on 25 random pairs of this sort, ended over 0.1 eV lower for 8 of 129 structures and as much higher for 1 (by at most 1.2 eV, or 11% of that one's binding against free atoms). It found 6 forms that the first hadn't, and missed 3. With a denser mesh (and a metal one layer thicker) or a wider sheet, the binding per atom of 12 clusters of four against free atoms moved by at most 0.09 eV (2%). Heaped less flat moved by at most 0.11 eV (10% of its mean size), but for one case whose new search missed the lowest heap, by 2.0 eV.", "doubts": ["Some of these results are doubtful; see the notes after them."], "energies_eV": {"heaped less flat, for the whole cluster (positive if flat is lower)": {"r²SCAN+rVV10": 0.75, "RPBE": 0.38, "PBEsol": 0.85}, "binding per atom, against lone adatoms": {"r²SCAN+rVV10": 0.06, "RPBE": 0.1, "PBEsol": 0.11}, "binding of the last atom, against a lone adatom": {"r²SCAN+rVV10": 0.09, "RPBE": 0.13, "PBEsol": 0.16}, "energy per atom over the bulk metal": {"r²SCAN+rVV10": 0.09, "RPBE": 0.36, "PBEsol": 0.0}, "binding per atom, against free atoms": {"r²SCAN+rVV10": 1.73, "RPBE": 0.98, "PBEsol": 1.72}}, "agreement_on_the_sign": {"heaped less flat, for the whole cluster (positive if flat is lower)": "all 3 methods agree", "binding per atom, against lone adatoms": "all 3 methods agree"}, "structures_in_r²SCAN+rVV10": {"surface_cell_ang": [[10.35, 0.0], [-5.17, 8.96]], "flat": {"shape": "planar", "raised_atoms": 0, "distances_between_neighbours_ang": [2.99, 2.99, 2.99], "each_atom's_nearest_in_the_slab_ang": ["N 2.07, N 2.09, N 2.09", "N 2.07, N 2.09, N 2.09", "N 2.07, N 2.08, N 2.09"], "heights_over_the_clean_slab's_highest_atom_but_H_ang": [1.35, 1.35, 1.35], "largest_move_of_a_slab_atom_but_H_ang": 0.19, "atoms'_Hirshfeld_moments_muB": [0.0, 0.0, 0.0], "moment_of_the_cell_muB": 0.0, "work_function_eV": 2.88, "binding_within_the_cluster_lifted_off_and_frozen_eV": 0.54, "binding_of_that_frozen_cluster_to_the_slab_eV": 4.63, "distance_to_its_periodic_image_ang": 7.9, "atoms_from_its_middle_ang": ["Mg -1.72 0.00 0.00", "Mg 0.86 -1.49 0.00", "Mg 0.86 1.49 0.00"], "nearest_slab_atoms_ang": ["N 1.71 2.95 -1.20", "N -3.41 0.00 -1.20", "N 1.71 -2.95 -1.20", "N 1.74 0.00 -1.16", "N -0.87 -1.51 -1.16", "N -0.87 1.51 -1.16", "H 2.66 0.00 -0.69", "H -1.33 -2.30 -0.69", "H -1.33 2.30 -0.69", "H 2.06 3.57 -0.46", "H -4.12 0.00 -0.47", "H 2.06 -3.57 -0.47", "Ti 2.62 1.54 -2.45", "Ti -2.64 -1.50 -2.45", "Ti 0.02 3.04 -2.45", "Ti 0.02 -3.03 -2.45", "Ti -2.64 1.50 -2.45", "Ti 2.62 -1.54 -2.45", "Ti 0.00 0.00 -2.50"]}, "heaped": {"shape": "planar", "raised_atoms": 1, "distances_between_neighbours_ang": [3.13, 3.17], "each_atom's_nearest_in_the_slab_ang": ["H 2.39", "N 2.09, N 2.12, N 2.13, H 2.29, H 2.39, H 2.40", "N 2.10, N 2.10, N 2.13, H 2.31, H 2.31, H 2.38"], "heights_over_the_clean_slab's_highest_atom_but_H_ang": [3.24, 1.35, 1.34], "largest_move_of_a_slab_atom_but_H_ang": 0.14, "bader_charge_e": 2.21, "atoms'_Hirshfeld_moments_muB": [0.0, 0.0, 0.0], "moment_of_the_cell_muB": 0.0, "work_function_eV": 3.11, "binding_within_the_cluster_lifted_off_and_frozen_eV": 0.32, "binding_of_that_frozen_cluster_to_the_slab_eV": 4.11, "distance_to_its_periodic_image_ang": 5.3, "atoms_from_its_middle_ang": ["Mg 0.01 -0.05 1.27", "Mg 2.50 0.03 -0.63", "Mg -2.52 0.03 -0.64"], "nearest_slab_atoms_ang": ["N 0.87 0.03 -1.94", "N -1.73 1.50 -1.91", "N -1.73 -1.45 -1.91", "N 3.42 1.49 -1.86", "N 3.42 -1.44 -1.86", "N -4.27 0.03 -1.84", "H 0.26 0.02 -1.11", "H -1.41 2.00 -1.07", "H -1.41 -1.96 -1.07", "H -4.86 0.02 -1.01", "H 3.71 2.05 -1.05", "H 3.71 -2.00 -1.05", "Ti 1.71 -1.50 -3.06", "Ti 1.71 1.55 -3.06", "Ti -0.86 0.03 -3.12", "Ti -3.47 -1.50 -3.04", "Ti -3.47 1.55 -3.04", "Ti 4.32 0.03 -3.06"]}}, "lone_adatom": {"binding_against_the_free_atom_eV": {"r²SCAN+rVV10": 1.67, "RPBE": 0.88, "PBEsol": 1.61}, "in_r²SCAN+rVV10": {"each_atom's_nearest_in_the_slab_ang": ["N 2.09, N 2.09, N 2.09, H 2.36, H 2.36, H 2.36"], "heights_over_the_clean_slab's_highest_atom_but_H_ang": [1.29], "largest_move_of_a_slab_atom_but_H_ang": 0.09, "bader_charge_e": 1.12, "atoms'_Hirshfeld_moments_muB": [0.6], "moment_of_the_cell_muB": 0.7, "work_function_eV": 3.02}}, "free_atom's_unpaired_electrons": {"r²SCAN+rVV10": 0.0, "RPBE": 0.0, "PBEsol": 0.0}, "bulk_metal_cohesive_energy_eV": {"r²SCAN+rVV10": 1.82, "RPBE": 1.33, "PBEsol": 1.72}, "clean_slab_in_r²SCAN+rVV10": {"work_function_eV": 2.51}, "other_runs": "Those of the lone adatom, the clean slab and the other references are in this pair's record of two atoms, and each smaller cluster's in its own.", "notes_on_the_results": {"doubts": ["The lone adatom is only metastable. A separate search found one that stretches or opens a bond of the surface, and is more strongly bound by 0.52 eV in r²SCAN+rVV10 (24% of its binding) and 0.58 eV in RPBE (40% of its binding)."]}, "run_times": ["relaxations with a learned potential, and not DFT, 4 runs (123 atoms): 1 to 24 s each on one shared H100.", "search for a cluster's structures on the learned potential PET-MAD-S v1.6.0 (123 atoms): 344 s on 8 vCPUs (Intel Xeon).", "search for a cluster's structures on the learned potential PET-OMat-S v1.0.0 (123 atoms): 640 s on 8 vCPUs (AMD EPYC).", "r²SCAN+rVV10 points of a first look at a cluster, in the DFT code, 8 runs (123 atoms): 10 to 11 s each on one H100.", "r²SCAN+rVV10 points of a first look at a cluster (first steps chosen on PET-OMat-S v1.0.0, corrected to them), in the DFT code, 9 runs (123 atoms): 17 to 29 s each on one H100.", "r²SCAN+rVV10 points of a first look at a cluster (first steps chosen on PET-MAD-S v1.6.0, corrected to them), in the DFT code, 7 runs (123 atoms): 18 to 38 s each on one H100.", "r²SCAN+rVV10 points that relax a cluster (first steps chosen on PET-OMat-S v1.0.0, corrected to them), in the DFT code (123 atoms): 22 s on one H100.", "r²SCAN+rVV10 points that relax a cluster, with the search for lower states (first steps chosen on PET-OMat-S v1.0.0, corrected to them), in the DFT code, 2 runs (123 atoms): 49 to 50 s each on one H100.", "search for a cluster's structures at the lone adatom's depth, on the learned potential PET-MAD-S v1.6.0, 2 runs (123 atoms): 108 to 141 s each on 16 vCPUs (AMD EPYC, Intel Xeon).", "search for a cluster's structures at the lone adatom's depth, on the learned potential PET-OMat-S v1.0.0, 2 runs (123 atoms): 84 to 92 s each on 16 vCPUs (AMD EPYC, Intel Xeon).", "RPBE points that relax a cluster, with the search for lower states (first steps chosen on PET-OMat-S v1.0.0, corrected to them), in the DFT code, 2 runs (123 atoms): 33 to 36 s each on one H100.", "PBEsol points that relax a cluster, with the search for lower states (first steps chosen on PET-OMat-S v1.0.0, corrected to them), in the DFT code, 2 runs (123 atoms): 32 to 36 s each on one H100.", "r²SCAN+rVV10 single points of a cluster lifted off its slab, with the search for lower states, in the DFT code, 2 runs (3 atoms): 10 s each on one H100."]}